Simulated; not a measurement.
{"material": "I4/mmm ZrH₂(112) on P2/c InTaO₄(010)", "family": "metals on semiconductors and insulators", "design": {"substrate": "InTaO4", "film": "ZrH2", "fit": 1}, "method": "One abrupt interface between two stoichiometric slabs in vacuum, at 0 K, with the film strained to the substrate. Indices are on the axes of each space group's standard setting. Each crystal was relaxed beforehand in r²SCAN+rVV10 in VASP. The learned potential PET-MAD ranked its faces and endings, and with D3 chose the arrangement, and but for magnetic metals and some other magnets set the film's thinning and inner displacements and each slab's far face, which DFT holds as they are. r²SCAN+rVV10 in our DFT code (PAW, 480 eV, dipole correction) relaxed up to 6 Å on each side of the interface, and the same atoms of each slab alone, for up to three pairs of endings. The values are those of the pair with the highest work of separation less the cost of its two cuts, which is the potential's less what the bare slabs gain in DFT. Band edges are those of the unstrained bulk crystals in HSE06, plus any spin–orbit shift from r²SCAN in VASP, lined up by the atoms' potentials in each slab's middle, and followed to the interface along any field there.", "check_against_measurements": {"summary": "The barriers were compared with published measurements on 249 pairs, whatever face was measured and with a pair's two barriers related by its measured gap, and were 0.45 eV off for electrons and 0.53 for holes (root mean square), with the largest misses on wide gaps. Their differences between two substrates under one metal beat predicting none, though for electrons only narrowly without the gaps of over 5 eV, but those between two metals on one substrate didn't: they were 0.44 eV off against 0.38, though 70% of those measured at 0.2 eV or more had the right sign. The works were compared with those of 62 pairs, mostly from liquid drops on ceramics or glass and then raised by 28% (the median by which the solid metals' calculated surface energies exceed their liquids' measured surface tensions), and were 0.76 J/m² too high on average, most of all on nitrides, SiC and diamond, and their differences were worse than predicting none (1.04 against 0.54 J/m²). The dipole is unchecked. Where two metals' barriers were calculated to differ by 0.65 eV or more, the measured difference was typically a third of that, so a ranking of metals is the calculation's, and may not hold in real contacts. The 25 electron barriers that were calculated at 0.6 eV or less, with 1.5 eV or more for holes, were 0.5 eV too low on average. About a fifth of the library was added after this comparison: most of its magnets, ordered alloys and semimetals, every crystal of over 24 atoms, and those with Pr, Nd or a noble gas. Eleven electron barriers with those metals, seven of them Cr's, were then 0.77 eV off, or 0.43 without Cr on BN, which was 2.2 eV too low. Three more were stopped unfinished.", "properties": {"electron barrier": {"bar": "missed, with an error in a change of substrate of 0.63 eV, against a bar of 0.40 and 1.31 for predicting no change", "least_change_taken_as_resolved": "0.65 eV"}, "hole barrier": {"bar": "missed, with an error in a change of substrate of 0.80 eV, against a bar of 0.40 and 1.71 for predicting no change", "least_change_taken_as_resolved": "0.8 eV"}}, "failed": {"a barrier's change between two metals on one substrate": "an error of 0.44 eV, against a bar of 0.40 and 0.38 for predicting no change", "work of separation": "an error in a change of 1.04 J/m², against a bar of 0.45 and 0.54 for predicting no change"}}, "known_limit": "Against measurements of liquid metals on crystals with a gap, this method's works of separation did worse than predicting no change. They are those of ideal, clean faces, and can be many times the measured ones, above all on diamond, SiC and nitrides.", "warnings": ["Nothing tests how far the two crystals would react in time, or whether this interface could be grown. Other faces, endings or oxygen contents can give very different values."], "substrate": {"formula": "InTaO4", "space_group": "P2/c", "lattice_lengths_A": [4.837, 5.782, 5.162], "face": "(010)", "cells_in_the_ending": 1, "outer_planes_before_relaxing": "O₂, In at 0.3 Å, Ta at 1.2 Å, O₂ at 1.6 Å", "on_the_relaxed_bare_face": "each element's outermost atom lies at a depth of 0.0 Å for O, 0.5 Å for In and 1.1 Å for Ta", "hse06_gap_eV": 5.36, "r2scan_rvv10_gap_without_spin_orbit_coupling_eV": 4.31, "spin_orbit_coupling_included": true, "bare_ionisation_energy_eV": 8.06, "bare_electron_affinity_eV": 2.7}, "film": {"formula": "ZrH2", "space_group": "I4/mmm", "lattice_lengths_A": [3.508, 3.508, 4.443], "face": "(112)", "cells_in_the_ending": 1, "outer_planes_before_relaxing": "ZrH₂, ZrH₂ at 1.7 Å", "on_the_relaxed_bare_face": "each element's outermost atom lies at a depth of 0.0 Å for H and 0.3 Å for Zr", "note": "The lattice lengths are the unstrained crystal's, and the bare levels the strained film's.", "bare_work_function_eV": 3.08}, "fit": "3 cells of ZrH₂(112) on 2 of InTaO₄(010), with [1-10] along [100], in 49.9 Å² and 159 atoms; the film is strained by +3.6% and −2.7% in the plane and +0.4% along its normal", "values": {"electron_barrier_eV": 1.53, "hole_barrier_eV": 3.83, "work_of_separation_J_per_m2": 2.05, "shortest_distance_across_A": 2.09, "interface_dipole_eV": -1.15}, "standard_errors": {}, "definitions": {"electron_barrier_eV": "The substrate's conduction edge less the Fermi level.", "hole_barrier_eV": "The Fermi level less the substrate's valence edge.", "work_of_separation_J_per_m2": "The energy to part the interface into two relaxed slabs, with the film still strained.", "shortest_distance_across_A": "The shortest distance between an atom of the substrate and one of the film.", "interface_dipole_eV": "How far joining raises the film's levels against the substrate's, from where a common vacuum level puts them."}, "search": ["the learned potential PET-MAD, with D3's dispersion, relaxed 32 placings, and has a work of separation of 2.36 J/m² for this one", "InTaO₄ ends, before relaxing and in one cell of its face, in O₂, In at 0.3 Å, Ta at 1.2 Å, O₂ at 1.6 Å", "ZrH₂ ends, before relaxing and in one cell of its face, in ZrH₂, ZrH₂ at 1.7 Å"], "other_endings": [], "bonding": "shortest distance across 2.09 Å (Zr–O, the film's atom first); contacts within 1.17 times their covalent radii and 0.7 Å of both atoms' shortest: Zr–O 8.0 per nm² at 2.09–2.10 Å", "structure": {"cell_A": [[4.837, 0.0, 0.0], [0.239, 10.321, 0.0], [0.0, 0.0, 48.0]], "symbols": "O O In Ta O O O O Ta In O O O O In Ta O O O O Ta In O O O O In Ta O O O O Ta In O O O O In Ta O O O O Ta In O O O O In Ta O O O O Ta In O O O O In Ta O O O O Ta In O O O O In Ta O O O O Ta In O O O O In Ta O O O O Ta In O O Zr H H Zr H H Zr H H Zr H H Zr H H Zr H H Zr H H Zr H H Zr H H Zr H H Zr H H Zr H H Zr H H Zr H H Zr H H Zr H H Zr H H Zr H H Zr H H Zr H H Zr H H", "substrate_atoms": 96, "positions_from_the_learned_potential_A": [[1.3, 2.28, 7.07], [3.59, 0.31, 7.07], [4.92, 3.88, 7.61], [2.45, 1.29, 8.19], [1.47, 4.89, 8.71], [3.54, 2.85, 8.71], [3.47, 0.31, 9.86], [1.43, 2.28, 9.86], [2.51, 3.87, 10.31], [4.87, 1.29, 11.11], [3.74, 3.09, 11.49], [1.27, 4.65, 11.49], [1.21, 2.07, 12.84], [3.69, 0.51, 12.84], [0.09, 3.87, 13.18], [2.45, 1.29, 14.04], [1.49, 4.84, 14.45], [3.53, 2.91, 14.45], [3.47, 0.33, 15.63], [1.43, 2.25, 15.63], [2.51, 3.87, 16.05], [0.03, 1.29, 16.91], [3.75, 3.09, 17.25], [1.27, 4.65, 17.25], [1.21, 2.07, 18.62], [3.69, 0.51, 18.62], [0.09, 3.87, 18.96], [2.45, 1.29, 19.82], [1.49, 4.84, 20.24], [3.53, 2.91, 20.24], [3.47, 0.33, 21.42], [1.43, 2.25, 21.42], [2.51, 3.87, 21.83], [0.03, 1.29, 22.69], [3.75, 3.09, 23.03], [1.27, 4.65, 23.03], [1.22, 2.07, 24.43], [3.67, 0.52, 24.38], [0.09, 3.87, 24.68], [2.46, 1.28, 25.61], [1.44, 4.85, 26.03], [3.57, 2.9, 26.04], [3.61, 0.2, 27.04], [1.46, 2.19, 27.25], [2.51, 3.87, 27.49], [4.74, 1.25, 28.56], [3.62, 3.29, 28.93], [1.37, 4.46, 28.91], [1.42, 7.44, 7.07], [3.71, 5.47, 7.07], [5.04, 9.04, 7.61], [2.57, 6.45, 8.19], [1.59, 10.05, 8.71], [3.66, 8.01, 8.71], [3.59, 5.47, 9.86], [1.55, 7.44, 9.86], [2.63, 9.03, 10.31], [4.99, 6.45, 11.11], [3.86, 8.25, 11.49], [1.39, 9.81, 11.49], [1.33, 7.23, 12.84], [3.81, 5.67, 12.84], [0.21, 9.03, 13.18], [2.57, 6.45, 14.04], [1.61, 10.0, 14.45], [3.65, 8.07, 14.45], [3.59, 5.49, 15.63], [1.55, 7.42, 15.63], [2.63, 9.03, 16.05], [0.15, 6.45, 16.91], [3.86, 8.25, 17.25], [1.39, 9.81, 17.25], [1.33, 7.23, 18.62], [3.81, 5.67, 18.62], [0.21, 9.03, 18.96], [2.57, 6.45, 19.82], [1.61, 10.0, 20.24], [3.65, 8.07, 20.24], [3.59, 5.49, 21.42], [1.55, 7.42, 21.42], [2.63, 9.03, 21.83], [0.15, 6.45, 22.69], [3.86, 8.25, 23.03], [1.39, 9.81, 23.03], [1.35, 7.23, 24.37], [3.8, 5.67, 24.43], [0.21, 9.03, 24.69], [2.56, 6.46, 25.6], [1.58, 10.01, 26.01], [3.68, 8.06, 26.01], [3.56, 5.55, 27.25], [1.41, 7.53, 27.03], [2.63, 9.03, 27.47], [0.27, 6.49, 28.57], [3.31, 7.89, 28.88], [1.95, 10.16, 28.88], [2.5, 4.28, 40.55], [3.68, 5.98, 40.93], [1.39, 6.02, 40.92], [4.95, 5.96, 39.25], [1.21, 4.22, 39.11], [3.78, 4.26, 39.1], [2.49, 4.15, 37.49], [3.73, 5.86, 37.51], [1.31, 5.88, 37.5], [4.94, 5.75, 35.85], [1.25, 4.02, 35.85], [3.7, 4.04, 35.85], [2.48, 3.96, 34.16], [3.7, 5.66, 34.16], [1.32, 5.69, 34.15], [4.93, 5.61, 32.46], [1.27, 3.89, 32.43], [3.69, 3.93, 32.43], [2.49, 3.88, 30.6], [3.72, 5.58, 30.75], [1.48, 5.64, 31.0], [2.58, 7.72, 40.55], [3.76, 9.42, 40.93], [1.47, 9.46, 40.92], [5.03, 9.4, 39.25], [1.29, 7.66, 39.11], [3.85, 7.7, 39.1], [2.57, 7.59, 37.49], [3.81, 9.3, 37.51], [1.39, 9.32, 37.5], [5.02, 9.19, 35.85], [1.33, 7.46, 35.85], [3.78, 7.49, 35.85], [2.55, 7.39, 34.17], [3.78, 9.11, 34.17], [1.42, 9.14, 34.18], [5.02, 9.07, 32.49], [1.33, 7.34, 32.47], [3.78, 7.36, 32.47], [2.61, 7.35, 30.75], [3.77, 9.1, 30.91], [1.42, 9.01, 30.92], [2.42, 0.84, 40.55], [3.6, 2.54, 40.93], [1.31, 2.58, 40.92], [4.87, 2.52, 39.25], [1.13, 0.78, 39.11], [3.7, 0.82, 39.1], [2.41, 0.71, 37.49], [3.65, 2.42, 37.51], [1.23, 2.44, 37.5], [4.86, 2.31, 35.85], [1.17, 0.58, 35.85], [3.62, 0.6, 35.85], [2.4, 0.52, 34.18], [3.64, 2.23, 34.15], [1.26, 2.26, 34.17], [4.87, 2.2, 32.47], [1.18, 0.47, 32.47], [3.62, 0.48, 32.48], [2.34, 0.42, 30.76], [3.48, 2.13, 31.01], [1.24, 2.2, 30.76]], "relaxed_positions_A": [[1.3, 2.28, 7.07], [3.59, 0.31, 7.07], [4.92, 3.88, 7.61], [2.45, 1.29, 8.19], [1.47, 4.89, 8.71], [3.54, 2.85, 8.71], [3.47, 0.31, 9.86], [1.43, 2.28, 9.86], [2.51, 3.87, 10.31], [4.87, 1.29, 11.11], [3.74, 3.09, 11.49], [1.27, 4.65, 11.49], [1.21, 2.07, 12.84], [3.69, 0.51, 12.84], [0.09, 3.87, 13.18], [2.45, 1.29, 14.04], [1.49, 4.84, 14.45], [3.53, 2.91, 14.45], [3.47, 0.33, 15.63], [1.43, 2.25, 15.63], [2.51, 3.87, 16.05], [0.03, 1.29, 16.91], [3.75, 3.09, 17.25], [1.27, 4.65, 17.25], [1.21, 2.07, 18.62], [3.69, 0.51, 18.62], [0.09, 3.87, 18.96], [2.45, 1.29, 19.82], [1.49, 4.84, 20.24], [3.53, 2.91, 20.24], [3.47, 0.33, 21.42], [1.43, 2.25, 21.42], [2.51, 3.87, 21.83], [0.03, 1.29, 22.69], [3.75, 3.09, 23.03], [1.27, 4.65, 23.03], [1.22, 2.08, 24.41], [3.66, 0.51, 24.36], [0.09, 3.87, 24.71], [2.46, 1.28, 25.61], [1.44, 4.86, 26.04], [3.57, 2.89, 26.04], [3.59, 0.19, 27.01], [1.46, 2.2, 27.24], [2.5, 3.87, 27.51], [4.72, 1.23, 28.63], [3.62, 3.29, 28.95], [1.38, 4.46, 28.94], [1.42, 7.44, 7.07], [3.71, 5.47, 7.07], [5.04, 9.04, 7.61], [2.57, 6.45, 8.19], [1.59, 10.05, 8.71], [3.66, 8.01, 8.71], [3.59, 5.47, 9.86], [1.55, 7.44, 9.86], [2.63, 9.03, 10.31], [4.99, 6.45, 11.11], [3.86, 8.25, 11.49], [1.39, 9.81, 11.49], [1.33, 7.23, 12.84], [3.81, 5.67, 12.84], [0.21, 9.03, 13.18], [2.57, 6.45, 14.04], [1.61, 10.0, 14.45], [3.65, 8.07, 14.45], [3.59, 5.49, 15.63], [1.55, 7.42, 15.63], [2.63, 9.03, 16.05], [0.15, 6.45, 16.91], [3.86, 8.25, 17.25], [1.39, 9.81, 17.25], [1.33, 7.23, 18.62], [3.81, 5.67, 18.62], [0.21, 9.03, 18.96], [2.57, 6.45, 19.82], [1.61, 10.0, 20.24], [3.65, 8.07, 20.24], [3.59, 5.49, 21.42], [1.55, 7.42, 21.42], [2.63, 9.03, 21.83], [0.15, 6.45, 22.69], [3.86, 8.25, 23.03], [1.39, 9.81, 23.03], [1.35, 7.23, 24.36], [3.79, 5.67, 24.41], [0.21, 9.03, 24.74], [2.55, 6.46, 25.61], [1.57, 10.02, 26.03], [3.68, 8.04, 26.03], [3.55, 5.54, 27.25], [1.41, 7.56, 27.01], [2.62, 9.03, 27.49], [0.28, 6.52, 28.63], [3.28, 7.89, 28.9], [1.96, 10.18, 28.9], [2.52, 4.31, 40.5], [3.71, 6.01, 40.87], [1.42, 6.05, 40.87], [4.98, 5.99, 39.2], [1.24, 4.25, 39.06], [3.8, 4.29, 39.05], [2.51, 4.18, 37.43], [3.76, 5.89, 37.45], [1.34, 5.91, 37.45], [4.96, 5.78, 35.8], [1.28, 4.05, 35.8], [3.73, 4.08, 35.79], [2.5, 3.96, 34.11], [3.73, 5.66, 34.11], [1.32, 5.69, 34.09], [4.91, 5.61, 32.38], [1.27, 3.89, 32.4], [3.72, 3.92, 32.4], [2.5, 3.88, 30.62], [3.68, 5.59, 30.7], [1.47, 5.63, 30.97], [2.6, 7.75, 40.5], [3.79, 9.45, 40.87], [1.5, 9.49, 40.87], [5.06, 9.43, 39.2], [1.32, 7.69, 39.06], [3.88, 7.73, 39.05], [2.59, 7.62, 37.43], [3.84, 9.33, 37.45], [1.42, 9.35, 37.45], [5.04, 9.22, 35.8], [1.36, 7.49, 35.8], [3.81, 7.52, 35.79], [2.57, 7.38, 34.16], [3.79, 9.11, 34.15], [1.44, 9.14, 34.15], [5.03, 9.06, 32.46], [1.31, 7.33, 32.48], [3.78, 7.36, 32.45], [2.5, 7.35, 30.76], [3.8, 9.04, 30.9], [1.42, 9.06, 30.91], [2.44, 0.87, 40.5], [3.63, 2.57, 40.87], [1.34, 2.61, 40.87], [4.9, 2.55, 39.2], [1.16, 0.81, 39.06], [3.72, 0.85, 39.05], [2.43, 0.74, 37.43], [3.68, 2.45, 37.45], [1.26, 2.47, 37.45], [4.88, 2.34, 35.8], [1.2, 0.61, 35.8], [3.65, 0.64, 35.79], [2.43, 0.53, 34.16], [3.67, 2.24, 34.1], [1.27, 2.27, 34.11], [4.93, 2.19, 32.38], [1.22, 0.46, 32.45], [3.68, 0.48, 32.48], [2.48, 0.41, 30.76], [3.52, 2.13, 30.98], [1.31, 2.17, 30.7]], "largest_force_eV_per_A": 0.078}, "run_times": ["structure search with the learned potential PET-MAD and D3 (159 atoms): 452 s on 16 vCPUs (AMD EPYC).", "r²SCAN+rVV10 potentials and edges of a bulk crystal in our DFT code (12 atoms): 5 s on 16 vCPUs (AMD EPYC).", "HSE06 band edges of a bulk crystal in our DFT code (12 atoms): 8 s on 16 vCPUs (AMD EPYC).", "r²SCAN+rVV10 relaxation of a slab in our DFT code, 3 runs (63 to 159 atoms): 103 to 1,001 s each on 16 vCPUs (Intel Xeon).", "r²SCAN+rVV10 single point of a slab in our DFT code, 3 runs (63 to 159 atoms): 60 to 542 s each on 16 vCPUs (Intel Xeon)."]}